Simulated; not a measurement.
{"formula": "Tl2SI6", "space_group": "Fm-3m", "property": "effective masses", "method": {"name": "r²SCAN+rVV10 without spin–orbit coupling or phonons, as the bare bands' conductivity masses, averaged over each edge's carriers at 300 K", "program": "The DFT code and BoltzTraP2 26.3.1"}, "notes": ["The distance to the next band is the least at one k-point, among the states within 0.1 eV of the edge.", "Spin–orbit coupling on its heavy atoms can change the masses markedly.", "Spin–orbit coupling splits a degenerate valence top, and in our tests on nine cubic crystals made the holes' density-of-states mass 1.8 times lighter.", "The remaining notes are on the crystal's structure and ground state.", "The ground state's two gaps alone don't show whether spin–orbit coupling has inverted the bands.", "With spin–orbit coupling a gap in r²SCAN+rVV10 is usually too narrow, unless the bands are inverted, so it needn't be nearer the real one than the gap without."], "caution": "Some of these results are doubtful; see the notes after them.", "structure": {"cell": {"a": 10.955}, "sites": [["Tl", "8c", 0.25, 0.25, 0.25], ["S", "4a", 0, 0, 0], ["I", "24e", 0.2479, 0, 0]], "relaxed_in": "r²SCAN+rVV10", "starting_structure": "a guess, made by putting other elements into a known structure and scaling its cell"}, "values": {"electron_mass_mₑ": 0.18, "electron_density_of_states_mass_mₑ": 0.45, "effective_density_of_conduction_states_at_300_K_per_cm3": 7.6e+18, "conduction_bottom_at": "L", "distance_to_the_next_conduction_band_eV": 1.65, "hole_mass_mₑ": 0.85, "hole_density_of_states_mass_mₑ": 5.2, "effective_density_of_valence_states_at_300_K_per_cm3": 3e+20, "valence_top_at": "Γ", "distance_to_the_next_valence_band_eV": 0.0}, "ground_state": {"method": "r²SCAN+rVV10", "program": "dft", "energy_above_hull_meV_per_atom": 132, "magnetic_order": "none"}, "notes_on_the_results": {"notes": ["Three bands meet at the valence top, to within 5 meV.", "The gap of these bands, 0.30 eV, is well under HSE06's with spin–orbit coupling, 0.52, so a light band's mass is probably too light.", "The remaining notes are on the crystal's structure and ground state.", "Another structure of this formula, one built by analogy with a form of Tl₂TeI₆, in space group P2_1/c, lies 21 meV per atom below the crystal.", "In r²SCAN+rVV10, a gap as narrow as this crystal's is often half the real one, or less."], "on_the_method": {"known_error": "These bands' gap is far from HSE06's, which our tests don't cover, and a light band's mass can then be off by a factor of two or more."}}, "run_times": {"this_property": ["r²SCAN+rVV10 single point with band energies, 2 runs (9 atoms, 4×4×4 k-mesh): 8 s (bands at 1 k-point) and 13 s (bands at 16 k-points) on 4 vCPUs (Intel Xeon).", "r²SCAN+rVV10 single point with band energies, 5 runs (9 atoms, 4×4×4 k-mesh): from 9 s (bands at 72 k-points) to 26 s (bands at 320 k-points) on 16 vCPUs (Intel Xeon), summing to 86 s.", "BoltzTraP2, band interpolation and Boltzmann transport (9 atoms, 4 bands, 362 irreducible k-points): 10 s on 4 vCPUs (AMD EPYC).", "Together these used 25 vCPU-minutes."]}}